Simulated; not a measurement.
{"formula": "MnGaCr4S8", "space_group": "F-43m", "property": "orbital make-up of the electronic states", "method": {"name": "r²SCAN, with Löwdin's projections of the states", "program": "our DFT code", "known_error": "In our tests on 61 crystals, our DFT code and VASP agreed within 0.05 eV on a centre and 1 point on a share nine times in ten, but another choice of orbitals often changes a share by 10 to 60% of itself, and typically moves a centre by 0.1 eV, or by 0.3 for an early metal's d and 0.7 for a metal's p."}, "notes": ["Our DFT code projects the states on free atoms' orbitals, made orthogonal by Löwdin's method, and our own script averages over energy, so counts and shares are approximate.", "A shell's centre is the mean energy of the middle 80% of its filled states, over all its element's atoms, and its marks are the means around their 10% and 90% points. Its count includes its share of the bonds, so a formally empty shell has one too.", "Energies are from the Fermi level, and states are counted down to −12 eV, or −17 for Ga 4s, Ga 4p, Cr 3d and S 3p. A shell may have gaps between its marks, so its centre is a mean and needn't be a level. Weight in a distant band can pull a mark far out, and the centre too.", "Densities of states are of both spins, and are converged to about 5%, except beside narrow peaks and in dips. Those at the Fermi level are averaged over about 0.1 eV, so beside a steep edge they take in its tail.", "The rest of the states lies in shells that aren't named, such as most elements' outer s, or in no orbital, as between the atoms. Most metals' empty p shells aren't projected on, so their neighbours' counts and shares take in part of that weight.", "The remaining notes are on the crystal's structure and ground state.", "Without a U, r²SCAN can turn an insulating sulfide or selenide with moments into a metal, as r²SCAN did GaV₄S₈ in our tests, though most such metals had no gap in HSE06 either.", "r²SCAN can give a metal moments that are too large, or that the real one lacks, and can choose the wrong order."], "values": {"filled_shells": {"Mn 3d": {"electrons_per_atom": 5.3, "centre_eV": -3.74, "lower_mark_eV": -5.6, "upper_mark_eV": -2.1}, "Ga 4s": {"electrons_per_atom": 1.0, "centre_eV": -9.02, "lower_mark_eV": -15.1, "upper_mark_eV": -3.6}, "Ga 4p": {"electrons_per_atom": 1.6, "centre_eV": null, "lower_mark_eV": null, "upper_mark_eV": -3.2}, "Cr 3d": {"electrons_per_atom": 4.7, "centre_eV": -3.43, "lower_mark_eV": -6.6, "upper_mark_eV": -2.0}, "S 3p": {"electrons_per_atom": 4.7, "centre_eV": -4.61, "lower_mark_eV": -6.7, "upper_mark_eV": -2.5}}, "states_at_the_fermi_level_per_eV_per_atom": 0.34, "mean_states_per_eV_per_atom_in_ranges_from_the_fermi_level": {"−1.5 to 0 eV": 0.049, "−0.3 to 0 eV": 0.21, "0 to 0.3 eV": 0.49, "0 to 1.5 eV": 0.63}, "shares_at_the_fermi_level_percent": {"Cr 3d": 52, "S 3p": 19, "Mn 3d": 10, "Ga 4p": 4, "Ga 4s": 3, "the rest": 12}, "states_at_the_fermi_level_per_eV_per_atom_of_its_element": {"Mn 3d": 0.46, "Ga 4s": 0.15, "Ga 4p": 0.18, "Cr 3d": 0.61, "S 3p": 0.12}}, "structure": {"cell": {"a": 10.06}, "sites": [["Mn", "4a", 0, 0, 0], ["Ga", "4c", 0.25, 0.25, 0.25], ["Cr", "16e", 0.6277, 0.6277, 0.6277], ["S", "16e", 0.3841, 0.3841, 0.3841], ["S", "16e", 0.8648, 0.8648, 0.8648]], "relaxed_in": "r²SCAN", "starting_structure": "a guess, made by putting other elements into another crystal's structure, and relaxing or resizing it with learned potentials"}, "ground_state": {"method": "r²SCAN", "program": "our DFT code", "energy_above_hull_meV_per_atom": 13, "magnetic_order": "ferrimagnetic"}, "notes_on_the_results": {"notes": ["Part of Ga 4p lies far down, among the s bands, which pull its lower mark down to −14.6 eV, and can pull its centre too, which comes out at −8.00 eV, so neither is given as a value.", "Within 1.5 eV of the Fermi level the density of states, per eV and atom and averaged over about 0.1 eV, is highest (0.96) at +0.90 eV. Unaveraged, it is under 0.002, as in a gap or a very light band, from about −1.43 to −0.98 eV.", "The remaining notes are on the crystal's structure and ground state.", "The ground state's Fermi level lies about 1.0 eV above a gap of about 0.4 eV, with 1 electron between them for every 14 atoms."]}, "run_times": {"this_property": ["Our DFT code, r²SCAN single point with density of states (14 atoms, 6×6×6 k-mesh, 12×12×12 k-mesh for the density of states, spin-polarised): 44 s on 16 vCPUs (AMD EPYC)."]}}